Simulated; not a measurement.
{"material": "Pmn2₁ WTe₂(001) on P6₃mc BeO(10-10)", "family": "metals on semiconductors and insulators", "design": {"substrate": "BeO", "film": "WTe2", "fit": 1}, "method": "One abrupt interface between two stoichiometric slabs in vacuum, at 0 K, with the film strained to the substrate. Indices are on the axes of each space group's standard setting. Each crystal was relaxed beforehand in r²SCAN+rVV10 in VASP. The learned potential PET-MAD ranked its faces and endings, and with D3 chose the arrangement, and but for magnetic metals and some other magnets set the film's thinning and inner displacements and each slab's far face, which DFT holds as they are. r²SCAN+rVV10 in our DFT code (PAW, 480 eV, dipole correction) relaxed up to 6 Å on each side of the interface, and the same atoms of each slab alone, for up to three pairs of endings. The values are those of the pair with the highest work of separation less the cost of its two cuts, which is the potential's less what the bare slabs gain in DFT. Band edges are those of the unstrained bulk crystals in HSE06, plus any spin–orbit shift from r²SCAN in VASP, lined up by the atoms' potentials in each slab's middle, and followed to the interface along any field there.", "check_against_measurements": {"summary": "The barriers were compared with published measurements on 249 pairs, whatever face was measured and with a pair's two barriers related by its measured gap, and were 0.45 eV off for electrons and 0.53 for holes (root mean square), with the largest misses on wide gaps. Their differences between two substrates under one metal beat predicting none, though for electrons only narrowly without the gaps of over 5 eV, but those between two metals on one substrate didn't: they were 0.44 eV off against 0.38, though 70% of those measured at 0.2 eV or more had the right sign. The works were compared with those of 62 pairs, mostly from liquid drops on ceramics or glass and then raised by 28% (the median by which the solid metals' calculated surface energies exceed their liquids' measured surface tensions), and were 0.76 J/m² too high on average, most of all on nitrides, SiC and diamond, and their differences were worse than predicting none (1.04 against 0.54 J/m²). The dipole is unchecked. Where two metals' barriers were calculated to differ by 0.65 eV or more, the measured difference was typically a third of that, so a ranking of metals is the calculation's, and may not hold in real contacts. The 25 electron barriers that were calculated at 0.6 eV or less, with 1.5 eV or more for holes, were 0.5 eV too low on average. About a fifth of the library was added after this comparison: most of its magnets, ordered alloys and semimetals, every crystal of over 24 atoms, and those with Pr, Nd or a noble gas. Eleven electron barriers with those metals, seven of them Cr's, were then 0.77 eV off, or 0.43 without Cr on BN, which was 2.2 eV too low. Three more were stopped unfinished.", "properties": {"electron barrier": {"bar": "missed, with an error in a change of substrate of 0.63 eV, against a bar of 0.40 and 1.31 for predicting no change", "least_change_taken_as_resolved": "0.65 eV"}, "hole barrier": {"bar": "missed, with an error in a change of substrate of 0.80 eV, against a bar of 0.40 and 1.71 for predicting no change", "least_change_taken_as_resolved": "0.8 eV"}}, "failed": {"a barrier's change between two metals on one substrate": "an error of 0.44 eV, against a bar of 0.40 and 0.38 for predicting no change", "work of separation": "an error in a change of 1.04 J/m², against a bar of 0.45 and 0.54 for predicting no change"}}, "known_limit": "Against measurements of liquid metals on crystals with a gap, this method's works of separation did worse than predicting no change. They are those of ideal, clean faces, and can be many times the measured ones, above all on diamond, SiC and nitrides.", "warnings": ["Nothing tests how far the two crystals would react in time, or whether this interface could be grown. Other faces, endings or oxygen contents can give very different values."], "caution": "Some of these results are doubtful; see the notes after them.", "substrate": {"formula": "BeO", "space_group": "P6_3mc", "lattice_lengths_A": [2.689, 2.689, 4.366], "face": "(10-10)", "cells_in_the_ending": 1, "outer_planes_before_relaxing": "BeO, BeO at 0.8 Å, BeO at 2.3 Å", "on_the_relaxed_bare_face": "each element's outermost atom lies at a depth of 0.0 Å for O and 0.2 Å for Be", "hse06_gap_eV": 9.59, "r2scan_rvv10_gap_without_spin_orbit_coupling_eV": 8.51, "spin_orbit_coupling_included": false, "bare_ionisation_energy_eV": 8.48, "bare_electron_affinity_eV": -1.11}, "film": {"formula": "WTe2", "space_group": "Pmn2_1", "lattice_lengths_A": [3.497, 6.279, 14.387], "face": "(001)", "cells_in_the_ending": 1, "outer_planes_before_relaxing": "Te, Te at 0.6 Å, W₂ at 2.1 Å", "on_the_relaxed_bare_face": "each element's outermost atom lies at a depth of 0.0 Å for Te and 2.0 Å for W", "note": "The lattice lengths are the unstrained crystal's, and the bare levels the strained film's.", "bare_work_function_eV": 4.34}, "fit": "4 cells of WTe₂(001) on 7 of BeO(10-10), with [1-10] along [2-423], in 82.2 Å² and 244 atoms; the film is strained by −1.6% and −4.9% in the plane and +4.1% along its normal", "values": {"electron_barrier_eV": 5.55, "hole_barrier_eV": 4.04, "work_of_separation_J_per_m2": 0.34, "shortest_distance_across_A": 3.12, "interface_dipole_eV": -0.1}, "standard_errors": {}, "definitions": {"electron_barrier_eV": "The substrate's conduction edge less the Fermi level.", "hole_barrier_eV": "The Fermi level less the substrate's valence edge.", "work_of_separation_J_per_m2": "The energy to part the interface into two relaxed slabs, with the film still strained.", "shortest_distance_across_A": "The shortest distance between an atom of the substrate and one of the film.", "interface_dipole_eV": "How far joining raises the film's levels against the substrate's, from where a common vacuum level puts them."}, "search": ["the learned potential PET-MAD, with D3's dispersion, relaxed 32 placings, and has a work of separation of 0.48 J/m² for this one", "BeO ends, before relaxing and in one cell of its face, in BeO, BeO at 0.8 Å, BeO at 2.3 Å", "WTe₂ ends, before relaxing and in one cell of its face, in Te, Te at 0.6 Å, W₂ at 2.1 Å"], "other_endings": [], "bonding": "shortest distance across 3.12 Å (Te–O, the film's atom first); contacts within 1.17 times their covalent radii and 0.7 Å of both atoms' shortest: none", "structure": {"cell_A": [[-5.377, 4.366, 0.0], [-8.066, -8.732, 0.0], [0.0, 0.0, 43.2]], "symbols": "Be O Be O Be O Be O Be O Be O Be O Be O Be O Be O Be O Be O Be O Be O Be O Be O Be O Be O Be O Be O Be O Be O Be O Be O Be O Be O Be O Be O Be O Be O Be O Be O Be O Be O Be O Be O Be O Be O Be O Be O Be O Be O Be O Be O Be O Be O Be O Be O Be O Be O Be O Be O Be O Be O Be O Be O Be O Be O Be O Be O Be O Be O Be O Be O Be O Be O Be O Be O Be O Be O Be O Be O Be O Be O Be O Be O Be O Be O Be O Be O Be O Be O Be O Be O Be O Be O Be O Be O Be O Be O Be O Be O Be O Be O Be O Be O Be O Be O Te Te W W Te Te Te Te W W Te Te Te Te W W Te Te Te Te W W Te Te Te Te W W Te Te Te Te W W Te Te Te Te W W Te Te Te Te W W Te Te", "substrate_atoms": 196, "positions_from_the_learned_potential_A": [[-8.07, -0.14, 7.28], [-8.07, -1.62, 7.05], [-9.41, -2.17, 7.69], [-9.41, -3.83, 7.75], [-9.41, -0.02, 9.38], [-9.41, -1.64, 9.34], [-8.07, -2.17, 10.1], [-8.07, -3.83, 10.1], [-8.07, -0.0, 11.66], [-8.07, -1.65, 11.66], [-9.41, -2.18, 12.43], [-9.41, -3.83, 12.43], [-9.41, -0.0, 13.99], [-9.41, -1.65, 13.99], [-8.07, -2.18, 14.76], [-8.07, -3.83, 14.76], [-8.07, -0.0, 16.31], [-8.07, -1.65, 16.31], [-9.41, -2.18, 17.09], [-9.41, -3.83, 17.09], [-4.03, -4.36, 18.65], [-9.41, -1.65, 18.65], [-10.75, -2.2, 19.36], [-10.75, -3.83, 19.4], [-8.06, 0.02, 21.06], [-8.06, -1.64, 21.01], [-9.41, -2.32, 21.46], [-9.42, -3.8, 21.7], [-5.38, -0.14, 7.28], [-5.38, -1.62, 7.05], [-6.72, -2.17, 7.69], [-6.72, -3.83, 7.75], [-6.72, -0.02, 9.38], [-6.72, -1.64, 9.34], [-5.38, -2.17, 10.1], [-5.38, -3.83, 10.1], [-5.38, -0.0, 11.66], [-5.38, -1.65, 11.66], [-6.72, -2.18, 12.43], [-6.72, -3.83, 12.43], [-6.72, -0.0, 13.99], [-6.72, -1.65, 13.99], [-5.38, -2.18, 14.76], [-5.38, -3.83, 14.76], [-5.38, -0.0, 16.31], [-5.38, -1.65, 16.31], [-6.72, -2.18, 17.09], [-6.72, -3.83, 17.09], [-6.72, 0.01, 18.64], [-6.72, -1.65, 18.65], [-8.06, -2.2, 19.37], [-8.07, -3.83, 19.41], [-5.38, 0.02, 21.03], [-5.38, -1.64, 21.0], [-6.72, -2.32, 21.47], [-6.72, -3.81, 21.7], [-5.38, 4.23, 7.28], [-5.38, 2.74, 7.05], [-6.72, 2.2, 7.69], [-6.72, 0.54, 7.75], [-1.34, -0.02, 9.38], [-6.72, 2.72, 9.34], [-5.38, 2.19, 10.1], [-5.38, 0.54, 10.1], [-5.38, 4.37, 11.66], [-5.38, 2.72, 11.66], [-6.72, 2.18, 12.43], [-6.72, 0.53, 12.43], [-1.34, -0.0, 13.99], [-6.72, 2.72, 13.99], [-5.38, 2.18, 14.76], [-5.38, 0.53, 14.76], [-5.38, 4.37, 16.31], [-5.38, 2.72, 16.31], [-6.72, 2.18, 17.09], [-6.72, 0.53, 17.09], [-1.34, 0.01, 18.64], [-6.72, 2.72, 18.65], [-2.68, -2.2, 19.37], [-8.07, 0.54, 19.42], [-8.07, -8.71, 21.04], [-5.38, 2.73, 21.0], [-6.72, 2.05, 21.49], [-6.72, 0.56, 21.71], [-2.69, -0.14, 7.28], [-2.69, -1.62, 7.05], [-4.03, -2.17, 7.69], [-4.04, -3.83, 7.75], [-4.03, -0.02, 9.38], [-4.03, -1.64, 9.34], [-2.69, -2.17, 10.1], [-8.07, 0.54, 10.1], [-2.69, -0.0, 11.66], [-2.69, -1.65, 11.66], [-4.03, -2.18, 12.43], [-4.03, -3.83, 12.43], [-4.03, -0.0, 13.99], [-4.03, -1.65, 13.99], [-2.69, -2.18, 14.76], [-8.07, 0.53, 14.76], [-2.69, -0.0, 16.31], [-2.69, -1.65, 16.31], [-4.03, -2.18, 17.09], [-4.03, -3.83, 17.09], [-4.03, 0.01, 18.64], [-4.03, -1.65, 18.65], [-5.38, -2.2, 19.36], [-5.38, -3.82, 19.41], [-2.68, 0.02, 21.04], [-2.69, -1.64, 21.0], [-4.03, -2.32, 21.46], [-4.03, -3.8, 21.71], [-10.76, -4.51, 7.28], [-10.76, -5.99, 7.05], [-4.03, 2.2, 7.69], [-4.04, 0.54, 7.75], [-12.1, -4.38, 9.38], [-4.03, 2.72, 9.34], [-10.76, -6.54, 10.1], [-2.69, 0.54, 10.1], [-10.75, -4.37, 11.66], [-10.75, -6.02, 11.66], [-4.03, 2.18, 12.43], [-4.03, 0.53, 12.43], [-12.1, -4.37, 13.99], [-4.03, 2.72, 13.99], [-2.69, 2.18, 14.76], [-2.69, 0.53, 14.76], [-10.75, -4.37, 16.31], [-10.75, -6.02, 16.31], [-4.03, 2.18, 17.09], [-4.03, 0.53, 17.09], [-12.1, -4.36, 18.64], [-4.03, 2.72, 18.65], [-5.38, 2.17, 19.36], [-5.38, 0.54, 19.41], [-10.75, -4.34, 21.04], [-10.75, -6.0, 21.0], [-4.03, 2.06, 21.45], [-4.03, 0.57, 21.67], [-8.07, -4.51, 7.28], [-8.07, -5.99, 7.05], [-9.41, -6.54, 7.69], [-1.35, 0.54, 7.75], [-9.41, -4.38, 9.38], [-9.41, -6.01, 9.34], [-8.07, -6.54, 10.1], [-8.07, -8.2, 10.1], [-8.07, -4.37, 11.66], [-8.07, -6.02, 11.66], [-9.41, -6.55, 12.43], [-1.34, 0.53, 12.43], [-9.41, -4.37, 13.99], [-9.41, -6.02, 13.99], [-8.07, -6.55, 14.76], [-8.07, -8.2, 14.76], [-8.07, -4.37, 16.31], [-8.07, -6.02, 16.31], [-9.41, -6.55, 17.09], [-1.34, 0.53, 17.09], [-9.41, -4.36, 18.64], [-9.41, -6.01, 18.65], [-2.68, 2.17, 19.36], [-2.69, 0.54, 19.4], [-8.07, -4.35, 21.05], [-8.07, -6.01, 21.01], [-9.41, -6.69, 21.48], [-1.34, 0.56, 21.69], [-5.38, -4.51, 7.28], [-10.76, -1.62, 7.05], [-6.72, -6.54, 7.69], [-12.1, -3.83, 7.75], [-6.72, -4.38, 9.38], [-6.72, -6.01, 9.34], [-10.76, -2.17, 10.1], [-10.75, -3.83, 10.1], [-5.38, -4.37, 11.66], [-10.75, -1.65, 11.66], [-6.72, -6.55, 12.43], [-12.1, -3.83, 12.43], [-6.72, -4.37, 13.99], [-6.72, -6.02, 13.99], [-10.75, -2.18, 14.76], [-10.75, -3.83, 14.76], [-5.38, -4.37, 16.31], [-10.75, -1.65, 16.31], [-6.72, -6.55, 17.09], [-12.1, -3.83, 17.09], [-6.72, -4.35, 18.65], [-6.72, -6.01, 18.65], [-8.07, -6.56, 19.37], [-8.07, -8.19, 19.4], [-5.38, -4.35, 21.04], [-10.75, -1.64, 20.99], [-6.72, -6.67, 21.48], [-12.1, -3.8, 21.68], [-9.78, -5.55, 36.15], [-12.48, -3.36, 35.57], [-9.48, -7.32, 34.13], [-11.32, -5.29, 33.93], [-7.65, -5.98, 32.49], [-2.95, 1.67, 31.91], [-7.36, -7.74, 28.71], [-10.03, -5.55, 28.15], [-7.67, -5.95, 26.7], [-11.19, -3.63, 26.5], [-9.5, -7.31, 25.08], [-6.13, -6.21, 24.51], [-9.11, -2.27, 36.15], [-6.43, -4.45, 35.57], [-8.81, -4.05, 34.13], [-10.65, -2.01, 33.93], [-6.98, -2.7, 32.49], [-10.35, -3.79, 31.91], [-6.69, -4.47, 28.73], [-9.38, -2.29, 28.15], [-7.0, -2.67, 26.73], [-5.14, -4.72, 26.52], [-8.81, -4.02, 25.07], [-5.45, -2.93, 24.54], [-8.43, 1.0, 36.15], [-5.76, -1.17, 35.57], [-8.13, -0.77, 34.13], [-4.6, -3.11, 33.93], [-6.3, 0.57, 32.49], [-9.67, -0.51, 31.91], [-6.03, -1.19, 28.76], [-3.33, -3.39, 28.17], [-6.34, 0.58, 26.74], [-4.47, -1.44, 26.55], [-8.14, -0.75, 25.07], [-4.8, 0.32, 24.55], [-2.39, -0.09, 36.15], [-5.09, 2.1, 35.57], [-2.08, -1.86, 34.13], [-3.93, 0.17, 33.93], [-5.63, 3.84, 32.49], [-3.62, -1.6, 31.91], [-5.35, 2.1, 28.74], [-2.64, -0.1, 28.17], [-5.66, 3.86, 26.7], [-3.8, 1.82, 26.54], [-2.11, -1.85, 25.08], [-12.17, -5.15, 24.51]], "relaxed_positions_A": [[-8.07, -0.14, 7.28], [-8.07, -1.62, 7.05], [-9.41, -2.17, 7.69], [-9.41, -3.83, 7.75], [-9.41, -0.02, 9.38], [-9.41, -1.64, 9.34], [-8.07, -2.17, 10.1], [-8.07, -3.83, 10.1], [-8.07, -0.0, 11.66], [-8.07, -1.65, 11.66], [-9.41, -2.18, 12.43], [-9.41, -3.83, 12.43], [-9.41, -0.0, 13.99], [-9.41, -1.65, 13.99], [-8.07, -2.18, 14.76], [-8.07, -3.83, 14.76], [-8.07, -0.0, 16.31], [-8.07, -1.65, 16.31], [-9.41, -2.18, 17.09], [-9.41, -3.83, 17.09], [-4.03, -4.36, 18.66], [-9.41, -1.65, 18.65], [-10.75, -2.2, 19.38], [-10.75, -3.83, 19.4], [-8.06, 0.01, 21.08], [-8.06, -1.65, 21.01], [-9.41, -2.31, 21.5], [-9.41, -3.8, 21.7], [-5.38, -0.14, 7.28], [-5.38, -1.62, 7.05], [-6.72, -2.17, 7.69], [-6.72, -3.83, 7.75], [-6.72, -0.02, 9.38], [-6.72, -1.64, 9.34], [-5.38, -2.17, 10.1], [-5.38, -3.83, 10.1], [-5.38, -0.0, 11.66], [-5.38, -1.65, 11.66], [-6.72, -2.18, 12.43], [-6.72, -3.83, 12.43], [-6.72, -0.0, 13.99], [-6.72, -1.65, 13.99], [-5.38, -2.18, 14.76], [-5.38, -3.83, 14.76], [-5.38, -0.0, 16.31], [-5.38, -1.65, 16.31], [-6.72, -2.18, 17.09], [-6.72, -3.83, 17.09], [-6.72, 0.01, 18.66], [-6.72, -1.65, 18.65], [-8.07, -2.2, 19.38], [-8.07, -3.83, 19.41], [-5.38, 0.02, 21.06], [-5.38, -1.65, 21.01], [-6.72, -2.32, 21.51], [-6.72, -3.81, 21.7], [-5.38, 4.23, 7.28], [-5.38, 2.74, 7.05], [-6.72, 2.2, 7.69], [-6.72, 0.54, 7.75], [-1.34, -0.02, 9.38], [-6.72, 2.72, 9.34], [-5.38, 2.19, 10.1], [-5.38, 0.54, 10.1], [-5.38, 4.37, 11.66], [-5.38, 2.72, 11.66], [-6.72, 2.18, 12.43], [-6.72, 0.53, 12.43], [-1.34, -0.0, 13.99], [-6.72, 2.72, 13.99], [-5.38, 2.18, 14.76], [-5.38, 0.53, 14.76], [-5.38, 4.37, 16.31], [-5.38, 2.72, 16.31], [-6.72, 2.18, 17.09], [-6.72, 0.53, 17.09], [-1.34, 0.01, 18.65], [-6.72, 2.72, 18.65], [-2.69, -2.2, 19.38], [-8.06, 0.54, 19.41], [-8.07, -8.72, 21.06], [-5.38, 2.72, 21.01], [-6.72, 2.05, 21.52], [-6.71, 0.56, 21.7], [-2.69, -0.14, 7.28], [-2.69, -1.62, 7.05], [-4.03, -2.17, 7.69], [-4.04, -3.83, 7.75], [-4.03, -0.02, 9.38], [-4.03, -1.64, 9.34], [-2.69, -2.17, 10.1], [-8.07, 0.54, 10.1], [-2.69, -0.0, 11.66], [-2.69, -1.65, 11.66], [-4.03, -2.18, 12.43], [-4.03, -3.83, 12.43], [-4.03, -0.0, 13.99], [-4.03, -1.65, 13.99], [-2.69, -2.18, 14.76], [-8.07, 0.53, 14.76], [-2.69, -0.0, 16.31], [-2.69, -1.65, 16.31], [-4.03, -2.18, 17.09], [-4.03, -3.83, 17.09], [-4.03, 0.01, 18.66], [-4.03, -1.65, 18.65], [-5.38, -2.2, 19.38], [-5.38, -3.83, 19.41], [-2.68, 0.01, 21.06], [-2.69, -1.65, 21.01], [-4.03, -2.32, 21.5], [-4.03, -3.81, 21.7], [-10.76, -4.51, 7.28], [-10.76, -5.99, 7.05], [-4.03, 2.2, 7.69], [-4.04, 0.54, 7.75], [-12.1, -4.38, 9.38], [-4.03, 2.72, 9.34], [-10.76, -6.54, 10.1], [-2.69, 0.54, 10.1], [-10.75, -4.37, 11.66], [-10.75, -6.02, 11.66], [-4.03, 2.18, 12.43], [-4.03, 0.53, 12.43], [-12.1, -4.37, 13.99], [-4.03, 2.72, 13.99], [-2.69, 2.18, 14.76], [-2.69, 0.53, 14.76], [-10.75, -4.37, 16.31], [-10.75, -6.02, 16.31], [-4.03, 2.18, 17.09], [-4.03, 0.53, 17.09], [-12.1, -4.36, 18.66], [-4.03, 2.72, 18.65], [-5.38, 2.17, 19.38], [-5.38, 0.54, 19.4], [-10.75, -4.35, 21.06], [-10.75, -6.01, 21.01], [-4.03, 2.06, 21.49], [-4.03, 0.57, 21.67], [-8.07, -4.51, 7.28], [-8.07, -5.99, 7.05], [-9.41, -6.54, 7.69], [-1.35, 0.54, 7.75], [-9.41, -4.38, 9.38], [-9.41, -6.01, 9.34], [-8.07, -6.54, 10.1], [-8.07, -8.2, 10.1], [-8.07, -4.37, 11.66], [-8.07, -6.02, 11.66], [-9.41, -6.55, 12.43], [-1.34, 0.53, 12.43], [-9.41, -4.37, 13.99], [-9.41, -6.02, 13.99], [-8.07, -6.55, 14.76], [-8.07, -8.2, 14.76], [-8.07, -4.37, 16.31], [-8.07, -6.02, 16.31], [-9.41, -6.55, 17.09], [-1.34, 0.53, 17.09], [-9.41, -4.36, 18.66], [-9.41, -6.01, 18.65], [-2.68, 2.17, 19.38], [-2.69, 0.54, 19.4], [-8.07, -4.35, 21.08], [-8.07, -6.01, 21.02], [-9.41, -6.69, 21.52], [-1.34, 0.56, 21.69], [-5.38, -4.51, 7.28], [-10.76, -1.62, 7.05], [-6.72, -6.54, 7.69], [-12.1, -3.83, 7.75], [-6.72, -4.38, 9.38], [-6.72, -6.01, 9.34], [-10.76, -2.17, 10.1], [-10.75, -3.83, 10.1], [-5.38, -4.37, 11.66], [-10.75, -1.65, 11.66], [-6.72, -6.55, 12.43], [-12.1, -3.83, 12.43], [-6.72, -4.37, 13.99], [-6.72, -6.02, 13.99], [-10.75, -2.18, 14.76], [-10.75, -3.83, 14.76], [-5.38, -4.37, 16.31], [-10.75, -1.65, 16.31], [-6.72, -6.55, 17.09], [-12.1, -3.83, 17.09], [-6.72, -4.36, 18.66], [-6.72, -6.01, 18.65], [-8.06, -6.56, 19.39], [-8.06, -8.19, 19.4], [-5.38, -4.35, 21.06], [-10.75, -1.64, 21.0], [-6.72, -6.67, 21.52], [-12.1, -3.8, 21.68], [-9.45, -5.62, 36.24], [-12.16, -3.43, 35.66], [-9.15, -7.4, 34.22], [-11.0, -5.36, 34.02], [-7.32, -6.05, 32.59], [-2.63, 1.6, 32.01], [-7.43, -7.75, 28.83], [-10.05, -5.56, 28.26], [-7.7, -5.98, 26.82], [-11.23, -3.62, 26.62], [-9.56, -7.31, 25.22], [-6.13, -6.21, 24.61], [-8.78, -2.35, 36.24], [-6.11, -4.52, 35.66], [-8.48, -4.12, 34.22], [-10.33, -2.09, 34.02], [-6.65, -2.78, 32.59], [-10.02, -3.86, 32.01], [-6.76, -4.48, 28.86], [-9.4, -2.29, 28.25], [-7.03, -2.7, 26.85], [-5.19, -4.7, 26.64], [-8.87, -4.03, 25.21], [-5.45, -2.92, 24.66], [-8.11, 0.93, 36.24], [-5.43, -1.25, 35.66], [-7.81, -0.85, 34.22], [-4.28, -3.18, 34.02], [-5.98, 0.5, 32.59], [-9.35, -0.59, 32.01], [-6.1, -1.2, 28.89], [-3.34, -3.4, 28.28], [-6.36, 0.55, 26.87], [-4.51, -1.43, 26.69], [-8.2, -0.77, 25.21], [-4.79, 0.31, 24.68], [-2.06, -0.16, 36.24], [-4.76, 2.03, 35.66], [-1.76, -1.94, 34.22], [-3.6, 0.09, 34.02], [-5.31, 3.77, 32.59], [-3.3, -1.68, 32.01], [-5.42, 2.08, 28.87], [-2.65, -0.11, 28.28], [-5.69, 3.81, 26.83], [-3.83, 1.84, 26.67], [-2.16, -1.87, 25.22], [-12.18, -5.16, 24.62]], "largest_force_eV_per_A": 0.044}, "notes_on_the_results": {"warnings": ["WTe₂ has few states at its Fermi level, which its faces, strain or doping can therefore move, and it's calculated without spin–orbit coupling."]}, "run_times": ["structure search with the learned potential PET-MAD and D3 (244 atoms): 751 s on 16 vCPUs (AMD EPYC).", "r²SCAN+rVV10 potentials and edges of a bulk crystal in our DFT code (4 atoms): 3 s on 16 vCPUs (AMD EPYC).", "HSE06 band edges of a bulk crystal in our DFT code (4 atoms): 4 s on 16 vCPUs (AMD EPYC).", "r²SCAN+rVV10 relaxation of a slab in our DFT code, 3 runs (48 to 244 atoms): 50 to 398 s each on 16 vCPUs (AMD EPYC).", "r²SCAN+rVV10 single point of a slab in our DFT code (244 atoms): 574 s on 60 vCPUs (AMD EPYC).", "r²SCAN+rVV10 single point of a slab in our DFT code, 2 runs (48 to 196 atoms): 124 to 302 s each on 16 vCPUs (AMD EPYC)."]}